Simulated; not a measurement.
{"reaction": "Ru(dmpd)2 + AlH3 → RuH(dmpd) + AlH2(dmpd)", "what": "Exchange of ligands in the gas: dmpd on Ru changes places with H on the Al of AlH3.", "abbreviations": {"dmpd": "2,4-dimethylpentadienyl, C7H11"}, "about": "One reaction of two uncharged molecules in the gas. The first is a precursor for atomic layer or chemical vapour deposition, a fragment of one or the product of its earlier exchanges, and the other a co-reactant, etchant, by-product or radical that it may meet. Such reactions run where doses overlap, and are only analogues of those on a surface. The reaction was listed by rule, so the same pair may react faster in another way, and its molecules may never have been made. Each is taken as a monomer, though some, such as BH3 and many of Al's, dimerise. Formulas show which atoms are joined, and no multiple bonds.", "method": {"program": "PySCF 2.15.1, in Gaussian basis sets with density fitting. Elements beyond Kr have scalar-relativistic core potentials, and lighter ones no relativity.", "search": "The learned potential OrbMol-v2 searched each molecule's shapes, conformers and spins. It sought the path from random guesses with the bonds half made, and by drawing the free molecules together, and followed each saddle down on both sides. Isomers of one complex are taken to interconvert freely.", "structures": "The lowest few forms of each molecule and the lowest path's saddles were relaxed in ωB97X-D3(BJ), in def2-TZVP with def2-SVP on C and H. So were that path's intermediates, and the reactants' complex and the deepest one where the potential binds them by over 34 kJ/mol, in one whole spin. That functional also gave the harmonic vibrations (by finite differences), the dipoles, the Mayer bond orders and the Hirshfeld charges, whose free atoms are spherical, spin-restricted Hartree–Fock ones.", "energies": "Single points on those structures in def2-TZVPD, with no counterpoise correction. ωB97M-V is the main method, and each molecule has the spin that is lowest in it. Open shells are unrestricted, and so is a singlet saddle, pair's complex or molecule with a partly filled d shell, where ωB97X-D3(BJ) finds that lower. Those states were tested for stability only in that functional, from which the others start. The d⁰ molecules of Cr, Ru and Os were tested too, unless a doubt says otherwise, but are taken as open shells only where all four functionals prefer that by 8 kJ/mol or more, since exact exchange favours it. Other singlet molecules are restricted and untested. r²SCAN has no exact exchange, and usually puts barriers too low. Spin–orbit coupling is left out, but for the levels of free O, OH and halogen atoms, which are from separate first-order PBE0 runs in our DFT code.", "thermal_terms": "Ideal gases at 1 bar, of rigid rotors with unscaled harmonic vibrations, each in one conformer. The entropy of modes under about 100 cm⁻¹ is damped by Grimme's formula. All the methods share these terms.", "rates": "Transition-state theory from the free reactants over each saddle, with Eckart's tunnelling. That is in series with their meeting, as hard spheres 5 Å across, and with the products' parting, by detailed balance with such a meeting (or for a single product, with its falling apart at kT/h). They're forward rates, in the limit of high pressure, with any complex in a steady state. An error of 10 kJ/mol changes one eightfold at 300 °C. The shared entropies' error can be tenfold too, and isn't in the spread."}, "known_errors": ["Against measurements on small molecules, ωB97M-V missed three of our five marks. Its reaction enthalpies are off by 7 kJ/mol on average (8%) in 27 cases with no transition metal, which passed, and by 20 (24%) in 14 with one, which missed. Its 16 rates of abstraction are off threefold on average, which passed. Its 12 other rates are off twentyfold, and their changes between like cases by 106%, which missed. The worst are its only two of transition metals: Ti(NMe2)4 with NH3 is ten million times too slow, for no known reason, and Fe(CO)4 with H2, which changes spin, 20,000 times too fast. Its 20 activation energies are off by 7 kJ/mol (42%), which missed. In that order CCSD(T), which lacks that Ti case, is off by 6%, 16%, elevenfold, eightfold and 21%. Four more cases have no calculated rate. Nearly all the rates are of silanes and germanes, and none is of Mo, W, Ru, Rh or Ir, nor of an exchange between centres, a silylation, an addition to an oxo or a transfer of O.", "In 47 random cases with a rate, most of them small, a separate search from other random starts gave one over ten times higher in 1 (2%), by 300,000 times, and over ten times lower in 2.", "DFT refines only the potential's lowest saddle for a stage, unless that fails. "], "molecules": {"Ru(dmpd)2": {"spin": "singlet", "reacting_bonds": ["Ru–C 2.15 Å, order 0.51; summed over that group's 5 donor atoms, 2.79"], "charges_e": ["Ru +0.38"], "dipole_D": 2.13, "symmetry_number": 2}, "AlH3": {"spin": "singlet", "reacting_bonds": ["Al–H 1.59 Å, order 0.95"], "charges_e": ["Al +0.49"], "dipole_D": 0.0, "symmetry_number": 6}, "RuH(dmpd)": {"spin": "singlet", "reacting_bonds": ["Ru–H 1.64 Å, order 0.88"], "charges_e": ["Ru +0.33"], "dipole_D": 3.11, "symmetry_number": 1}, "AlH2(dmpd)": {"spin": "singlet", "reacting_bonds": ["Al–C 2.00 Å, order 0.90; summed over that group's 5 donor atoms, 1.53"], "charges_e": ["Al +0.34"], "dipole_D": 3.09, "symmetry_number": 1}}, "reaction_enthalpy_at_298_K_kJ_mol": {"ωB97M-V": 175.5, "PW6B95-D3(BJ)": 169.9, "PBE0-D3(BJ)": 167.3, "r²SCAN-D4": 165.7, "range": "9.8 kJ/mol, 6% of their mean size", "signs": "agree"}, "of_which_zero_point_kJ_mol": -3.1, "reaction_entropy_at_298_K_J_mol_K": 75.9, "ωB97M-V_reaction_free_energy_at_1_bar_kJ_mol": {"100 °C": 147.3, "200 °C": 139.9, "300 °C": 132.4, "400 °C": 125.0}, "paths": [{"whole_spin": "singlet", "tries": 108, "path": "The lowest found. A lower one may exist.", "stages": [{"imaginary_mode_cm-1": "212i", "enthalpy_over_the_free_reactants_at_298_K_kJ_mol": {"ωB97M-V": 21.9, "PW6B95-D3(BJ)": 9.0, "PBE0-D3(BJ)": 15.8, "r²SCAN-D4": 11.4, "range": "12.9 kJ/mol, 89% of their mean size", "signs": "agree"}, "of_which_zero_point_kJ_mol": 6.8, "entropy_at_298_K_J_mol_K": -152.9, "parting": ["Ru–C 2.18 Å, order 0.47; summed over that group's 5 donor atoms, 1.90", "Al–H 1.61 Å, order 0.82"], "forming": ["Ru–H 2.85 Å, order 0.11", "Al–C 2.11 Å, order 0.64; summed over that group's 5 donor atoms, 0.67"], "other_bonds_between_the_two": ["Ru–Al 3.24 Å, order 0.14"], "charge_on_the_first_reactants_atoms_e": 0.39, "structure_Å": "Ru 0.00 0.00 0.00; C 1.64 -0.93 1.16; H 2.62 -1.14 0.72; H 1.08 -1.81 1.48; C 1.42 0.36 1.66; C 2.56 1.35 1.64; H 3.17 1.20 2.55; H 2.22 2.39 1.63; H 3.22 1.18 0.77; C 0.11 0.85 2.00; H 0.03 1.94 2.10; C -1.09 0.12 2.12; C -1.19 -1.30 2.30; H -2.12 -1.56 2.84; H -0.32 -1.79 2.76; C -2.38 0.89 2.26; H -2.72 0.82 3.31; H -2.27 1.95 2.01; H -3.16 0.44 1.63; C 0.62 1.81 -0.85; H 1.29 1.68 -1.71; H 0.95 2.61 -0.18; C -0.80 1.72 -1.03; C -1.74 2.78 -0.52; H -2.73 2.38 -0.29; H -1.33 3.27 0.37; H -1.85 3.55 -1.30; C -1.33 0.56 -1.66; H -2.42 0.46 -1.69; C -0.58 -0.60 -2.08; C 0.81 -0.77 -1.89; H 1.15 -1.81 -1.98; H 1.56 -0.03 -2.15; C -1.42 -1.76 -2.58; H -1.64 -1.55 -3.64; H -0.87 -2.70 -2.51; H -2.37 -1.86 -2.04; Al -1.76 -2.62 0.75; H -2.05 -3.95 1.61; H -0.50 -2.80 -0.23; H -3.07 -1.92 0.09"}, {"no_saddle_in_DFT": "The potential has one between an intermediate with both the old and the new bonds and the products' complex. DFT converged no saddle from it.", "electronic_energy_of_the_potentials_saddle_over_the_free_reactants_kJ_mol": {"ωB97M-V": -78.8, "PW6B95-D3(BJ)": -83.3, "PBE0-D3(BJ)": -84.1, "r²SCAN-D4": -80.7, "range": "5.3 kJ/mol, 6% of their mean size", "signs": "agree"}}], "lowest_complexes_found": [{"what": "an intermediate with both the old and the new bonds", "enthalpy_over_the_free_reactants_at_298_K_kJ_mol": {"ωB97M-V": -94.2, "PW6B95-D3(BJ)": -96.7, "PBE0-D3(BJ)": -105.1, "r²SCAN-D4": -107.7, "range": "13.5 kJ/mol, 13% of their mean size", "signs": "agree"}, "entropy_at_298_K_J_mol_K": -145.1, "parting": ["Ru–C 2.15 Å, order 0.50; summed over that group's 5 donor atoms, 2.05", "Al–H 1.74 Å, order 0.35"], "forming": ["Ru–H 1.63 Å, order 0.56", "Al–C 1.99 Å, order 0.88; summed over that group's 5 donor atoms, 0.97"], "other_bonds_between_the_two": ["Ru–Al 2.96 Å, order 0.26"], "charge_on_the_first_reactants_atoms_e": 0.2}, {"what": "the reactants' complex", "enthalpy_over_the_free_reactants_at_298_K_kJ_mol": {"ωB97M-V": -56.0, "PW6B95-D3(BJ)": -62.3, "PBE0-D3(BJ)": -57.5, "r²SCAN-D4": -52.0, "range": "10.3 kJ/mol, 18% of their mean size", "signs": "agree"}, "entropy_at_298_K_J_mol_K": -149.5, "parting": ["Ru–C 2.18 Å, order 0.48; summed over that group's 5 donor atoms, 2.73", "Al–H 1.61 Å, order 0.91"], "forming": ["Ru–H 3.51 Å, order 0.04", "Al–C 2.59 Å, order 0.23; summed over that group's 5 donor atoms, 0.25"], "other_bonds_between_the_two": ["Ru–Al 2.89 Å, order 0.28", "C–Al 2.75 Å, order 0.14"], "charge_on_the_first_reactants_atoms_e": 0.39}]}], "rates": {"°C": [100, 200, 300, 400], "log10_rate_constant_cm3_per_molecule_and_s": {"ωB97M-V": [-30.2, -25.0, -21.6, -19.2], "PW6B95-D3(BJ)": [-29.4, -24.4, -21.1, -18.7], "PBE0-D3(BJ)": [-29.1, -24.1, -20.8, -18.5], "r²SCAN-D4": [-28.8, -23.9, -20.7, -18.4], "range": [1.4, 1.1, 0.9, 0.8]}, "ωB97M-V_log10_chance_per_collision": [-20.8, -15.7, -12.3, -9.9], "ωB97M-V_limited_at_300_°C_by": "the products' parting, so this is only a ceiling, and the need to line up can make the real rate far lower", "ωB97M-V_tunnelling_factor_at_the_highest_saddle": [1.0, 1.0, 1.0, 1.0]}, "doubts": ["Some of these results are doubtful; see the notes after them."], "notes_on_the_results": {"doubts": ["A stage of the singlet path has no saddle in DFT, and its rate takes that stage to be no bottleneck."]}, "run_times": ["search over shapes, conformers and spins, with the learned potential OrbMol-v2 (37 atoms): 268 s on 16 vCPUs (AMD EPYC).", "ωB97X-D3(BJ) relaxations and vibrations, and single points in four functionals, in PySCF (37 atoms): 5,352 s on 16 vCPUs (AMD EPYC).", "search over shapes, conformers and spins, with the learned potential OrbMol-v2, 3 runs (4 to 21 atoms): 13 to 119 s each on 4 vCPUs (AMD EPYC, Intel Xeon).", "ωB97X-D3(BJ) relaxations and vibrations, and single points in four functionals, in PySCF (4 atoms): 15 s on 4 vCPUs (AMD EPYC).", "ωB97X-D3(BJ) relaxations and vibrations, and single points in four functionals, in PySCF, 2 runs (20 to 21 atoms): 1,095 to 1,868 s each on 8 vCPUs (AMD EPYC, Intel Xeon).", "search for a reaction's path, with the learned potential OrbMol-v2 (41 atoms): 3,076 s on 16 vCPUs (AMD EPYC).", "ωB97X-D3(BJ) saddle search and vibrations, and single points in four functionals, in PySCF, 2 runs (41 atoms): 8,598 to 21,827 s each on 16 vCPUs (AMD EPYC).", "ωB97X-D3(BJ) relaxation of a complex, its vibrations, and single points in four functionals, in PySCF, 2 runs (41 atoms): 10,322 to 12,995 s each on 16 vCPUs (AMD EPYC)."]}